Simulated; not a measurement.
{"property": "how strain changes a point defect's energies", "host": "silicon", "formula": "Si", "defect": "Bi on a site of Si paired with an interstitial F", "symbol": "Bi_Si–F_i", "method": "Plane-wave PAW DFT, in a supercell of 256 sites with one k-point away from Γ, Gaussian smearing of 0.01 eV and no symmetry, at 0 K and without vibrations, dispersion or spin–orbit coupling. Each charge starts from its own lowest site, structure and spin, which a search of many sites, rebonded shapes and random moves had found in r²SCAN and HSE06, without strain and with an older build. HSE06 relaxed the atoms to 0.005 eV/Å without strain, and to 0.01 at each strain of the series. DD-r²SCAN and r²SCAN each moved the atoms again, without strain. Each method has its own lattice and elastic constants, and its cutoff's middle is 510 eV in HSE06, 570 eV in DD-r²SCAN and 570 eV in r²SCAN. DD-r²SCAN is a dielectric-dependent global hybrid on r²SCAN, whose 8.5% of exact exchange is the inverse of r²SCAN's optical permittivity. G₀W₀ gives only the slope of the host's gap, on r²SCAN's orbitals and lattice and among 6×6×6 k-points, and warned that its gap or screening isn't converged. Each relaxed cell was searched for lower electronic states. A strained one starts from the unstrained structure and magnetic order, so another form may come lower under strain. Dipoles come from the stress less the perfect supercell's, averaged over the defect's own symmetry. Charged formation energies have Kumagai and Oba's correction, with r²SCAN's static permittivity and its slope in the strain. Their dipoles take the band edge's own slope, in place of the program's estimated offset.", "known_error": "Against measurements, and as a share of their mean size, HSE06 missed the volumes of 12 dopants in Si, Ge, GaAs and diamond by 20% on average, the pressure shifts of 16 levels in Si, Ge, GaAs and InP by 19%, and the traceless dipoles of 6 defects in Si and diamond by 26%, with every clear sign right. Most of those levels' shifts are largely the band's own. No other host was checked, and so no oxide or nitride.", "definitions": "Strain and stress are positive in tension. The conventional cell's a lies along x and its b in the plane of x and y, and tensors are listed as xx, yy, zz, yz, xz and xy. The elastic dipole is minus the formation energy's slope in the strain, with the atoms' chemical potentials fixed. The relaxation volume is that energy's slope in the pressure, where 1 Å³ is 6.24 meV/GPa. It's the crystal's change of volume at a fixed number of sites. An atom's listed neighbours are only its nearest, and may leave out bonds that are over about a tenth longer. A charged defect's values depend on where its electrons go, and have the Fermi level tied to the valence band's top unless they name the conduction band. Where a strain splits either edge, dipoles and slopes take its mean, while the series takes the highest valence state and the lowest conduction one. Under biaxial strain the crystal is a film on the named plane with a free face, and under uniaxial stress a bar along the named direction with free sides, both by linear elasticity. Slopes are for the printed orientation under each equivalent plane or direction. The series takes at each sign the one that lowers the energy most, as if the defect could turn. Each charge is oriented and turned by itself, so the difference of two charges' printed slopes needn't be a level's.", "notes": ["At the charge +2: In the search this pair lay above its separated parts at every Fermi level, so it isn't bound, and would last only while they can't move."], "host_crystal": {"space_group": "Fd-3m", "a_b_c_Å": {"HSE06": [5.439, 5.439, 5.439], "DD-r²SCAN": [5.438, 5.438, 5.438], "r²SCAN": [5.444, 5.444, 5.444]}, "volume_per_atom_Å3": {"HSE06": 20.11, "DD-r²SCAN": 20.1, "r²SCAN": 20.17}, "bulk_modulus_GPa": {"HSE06": 98, "DD-r²SCAN": 99, "r²SCAN": 97}, "elastic_constants_in_HSE06_GPa": {"C11": 169, "C12": 63, "C44": 81}, "band_gap_eV": {"HSE06": 1.14, "DD-r²SCAN": 1.13, "r²SCAN": 0.77}, "gap_under_pressure_meV_per_GPa": {"HSE06": -17.8, "DD-r²SCAN": -17.0, "r²SCAN": -17.7, "G₀W₀": -15.4}, "dipole_to_add_per_unit_charge_for_the_conduction_band_in_HSE06_eV": [-1.7, -1.7, -1.7, 0.0, 0.0, 0.0]}, "states": [{"charge": 2, "net_spin_μB": 0, "structure_in_HSE06": {"point_group_within_0.04_Å": "m", "in_words": "One F lies between the sites, with 2 Si at 1.73 to 1.76 Å. One Bi has 4 Si at 2.60 to 2.62 Å, and lies 0.15 Å from a site of Si, which in the perfect crystal has 4 neighbours at a mean 2.35 Å. The host's other largest moves are Si by 0.60 Å, Si by 0.58 Å and Si by 0.36 Å.", "nearest_atoms_Å": ["Bi 1.10 -1.10 0.41", "F -1.10 1.10 -0.41", "Si -0.15 0.15 -1.49", "Si -2.06 2.06 0.72", "Si 2.57 -2.57 -1.16", "Si 2.51 0.53 1.90", "Si -0.53 -2.51 1.90"]}, "Bader_charges_and_volumes_in_HSE06": "F -0.99 e and 13.2 Å³; Bi -0.29 e and 31.9 Å³", "elastic_dipole_eV": {"HSE06": [17.6, 17.6, 18.2, 4.1, -4.1, -3.8], "DD-r²SCAN": [17.7, 17.7, 18.4, 4.1, -4.1, -3.8], "r²SCAN": [17.6, 17.6, 18.2, 4.0, -4.0, -3.7]}, "relaxation_volume_Å3": {"HSE06": 29.1, "DD-r²SCAN": 29.1, "r²SCAN": 29.5}, "relaxation_volume_with_the_Fermi_level_at_the_conduction_band_Å3": {"HSE06": 23.4, "DD-r²SCAN": 23.6, "r²SCAN": 23.9}, "slopes_of_the_formation_energy": {"meV_per_%_of_biaxial_strain": {"(0 0 1)": {"HSE06": -217, "DD-r²SCAN": -220, "r²SCAN": -219}, "(0 1 0), (1 0 0)": {"HSE06": -228, "DD-r²SCAN": -231, "r²SCAN": -230}}, "meV_per_%_of_strain_under_uniaxial_stress": {"[1 1 0]": {"HSE06": -62, "DD-r²SCAN": -63, "r²SCAN": -63}, "[1 -1 0]": {"HSE06": -142, "DD-r²SCAN": -143, "r²SCAN": -142}, "[1 0 -1], [0 1 1]": {"HSE06": -150, "DD-r²SCAN": -152, "r²SCAN": -150}, "[1 0 1], [0 1 -1]": {"HSE06": -63, "DD-r²SCAN": -64, "r²SCAN": -65}}}}, {"charge": 0, "net_spin_μB": 0, "structure_in_HSE06": {"point_group_within_0.04_Å": "3m", "in_words": "One F lies between the sites, with 1 Si at 1.72 Å. One Bi has 4 Si at 2.62 to 2.76 Å, and lies 0.17 Å from a site of Si, which in the perfect crystal has 4 neighbours at a mean 2.35 Å. The host's other largest moves are Si by 0.58 Å.", "nearest_atoms_Å": ["F -1.29 -1.29 1.29", "Bi 1.29 1.29 -1.29", "Si -0.30 -0.30 0.30", "Si -0.07 2.88 -2.88", "Si 2.88 -0.07 -2.88", "Si 2.88 2.88 0.07"]}, "Bader_charges_and_volumes_in_HSE06": "F -0.96 e and 10.1 Å³; Bi -0.19 e and 31.7 Å³", "elastic_dipole_eV": {"HSE06": [13.9, 13.9, 13.9, -0.1, -0.1, 0.1], "DD-r²SCAN": [14.3, 14.3, 14.3, -0.1, -0.1, 0.1], "r²SCAN": [14.2, 14.2, 14.2, -0.1, -0.1, 0.1]}, "relaxation_volume_Å3": {"HSE06": 22.7, "DD-r²SCAN": 23.1, "r²SCAN": 23.5}, "slopes_of_the_formation_energy": {"meV_per_%_of_biaxial_strain": {"(0 0 1), (0 1 0), (1 0 0)": {"HSE06": -175, "DD-r²SCAN": -181, "r²SCAN": -180}}, "meV_per_%_of_strain_under_uniaxial_stress": {"[1 1 0], [1 0 -1], [0 1 -1]": {"HSE06": -83, "DD-r²SCAN": -86, "r²SCAN": -85}, "[1 -1 0], [0 1 1], [1 0 1]": {"HSE06": -80, "DD-r²SCAN": -84, "r²SCAN": -83}}}}], "levels": [{"transition": "(+2/0)", "notes": ["In r²SCAN it lies outside the gap."], "above_the_valence_band_eV": {"HSE06": 0.13, "DD-r²SCAN": 0.08, "r²SCAN": -0.11}, "growth_of_its_distance_from_the_valence_band_meV_per_GPa": {"HSE06": -20, "DD-r²SCAN": -19, "r²SCAN": -19}, "growth_of_its_distance_from_the_conduction_band_meV_per_GPa": {"HSE06": 2, "DD-r²SCAN": 2, "r²SCAN": 1}}], "agreement_of_the_methods": "Each of the defect's volumes and slopes has 3 methods. Of the 13 that aren't close to zero, they agree on every sign, and their range is a median 3% of the largest size. They agree on the order of the charges' volumes.", "series_in_HSE06": {"hydrostatic_pressure": {"volume_change_%": [-1.5, 0.0, 1.5], "pressure_GPa": [1.52, 0.0, -1.42], "band_gap_eV": [1.109, 1.136, 1.162], "charge_+2": {"change_in_formation_energy_meV": [272, 0, -263], "the_same_at_the_conduction_band_meV": [217, 0, -211], "mean_distance_from_F_to_its_2_nearest_Si_Å": [1.744, 1.747, 1.751], "mean_distance_from_Bi_to_its_4_nearest_Si_Å": [2.599, 2.61, 2.622]}, "charge_0": {"change_in_formation_energy_meV": [212, 0, -206], "mean_distance_from_F_to_its_1_nearest_Si_Å": [1.72, 1.719, 1.717], "mean_distance_from_Bi_to_its_4_nearest_Si_Å": [2.642, 2.655, 2.669]}, "(+2/0)_above_the_valence_band_eV": [0.102, 0.131, 0.16]}, "biaxial_strain_on_(0 0 1)_unless_another_is_named": {"strain_%": [-2.0, -1.0, 0.0, 1.0, 2.0], "stress_GPa": [-3.92, -1.9, 0.0, 1.8, 3.49], "volume_change_per_unit_strain": 1.26, "band_gap_eV": [0.89, 1.015, 1.136, 0.965, 0.8], "rise_of_the_valence_top_beyond_its_mean_slope_meV": [97, 46, 0, 86, 169], "what_spin–orbit_coupling_would_add_to_that_rise_meV": [0, 0, 0, -14, -15], "charge_+2": {"plane": ["(0 0 1)", "(0 0 1)", null, "(0 1 0)", "(0 1 0)"], "change_in_formation_energy_meV": [625, 308, 0, -57, -119], "the_same_at_the_conduction_band_meV": [132, 66, 0, -399, -791], "mean_distance_from_F_to_its_2_nearest_Si_Å": [1.742, 1.745, 1.747, 1.751, 1.755], "mean_distance_from_Bi_to_its_4_nearest_Si_Å": [2.594, 2.602, 2.61, 2.621, 2.631]}, "charge_0": {"change_in_formation_energy_meV": [356, 177, 0, -173, -343], "mean_distance_from_F_to_its_1_nearest_Si_Å": [1.721, 1.719, 1.719, 1.717, 1.716], "mean_distance_from_Bi_to_its_4_nearest_Si_Å": [2.633, 2.644, 2.655, 2.667, 2.68]}, "(+2/0)_above_the_valence_band_eV": [-0.003, 0.066, 0.131, 0.073, 0.019], "notes": ["At -2%, (+2/0) lies in the valence band, so the charge +2 isn't stable in the gap there, though the supercell holds it."]}, "uniaxial_stress_along_[1 1 0]_unless_another_is_named": {"strain_%": [-1.0, 0.0, 1.0], "stress_GPa": [-1.76, 0.0, 1.7], "volume_change_per_unit_strain": 0.59, "band_gap_eV": [1.027, 1.136, 1.048], "rise_of_the_valence_top_beyond_its_mean_slope_meV": [74, 0, 40], "what_spin–orbit_coupling_would_add_to_that_rise_meV": [-13, 0, -5], "charge_+2": {"direction": ["[1 1 0]", null, "[1 0 -1]"], "change_in_formation_energy_meV": [208, 0, -72], "the_same_at_the_conduction_band_meV": [-10, 0, -248], "mean_distance_from_F_to_its_2_nearest_Si_Å": [1.748, 1.747, 1.752], "mean_distance_from_Bi_to_its_4_nearest_Si_Å": [2.605, 2.61, 2.615]}, "charge_0": {"direction": ["[1 -1 0]", null, "[1 1 0]"], "change_in_formation_energy_meV": [80, 0, -84], "mean_distance_from_F_to_its_1_nearest_Si_Å": [1.72, 1.719, 1.718], "mean_distance_from_Bi_to_its_4_nearest_Si_Å": [2.651, 2.655, 2.662]}, "(+2/0)_above_the_valence_band_eV": [0.067, 0.131, 0.125]}}, "run_times": ["HSE06 relaxation and search for lower states of the perfect supercell, in the DFT code (256 atoms): 48 s on one H200.", "HSE06 relaxation and search for lower states, in the DFT code, 2 runs (257 atoms): 55 to 60 s each on one H100.", "HSE06 relaxations and searches for lower states under strain of the perfect supercell, in the DFT code, 6 runs (256 atoms): 78 to 147 s each on one H200.", "HSE06 relaxations and searches for lower states under strain, in the DFT code, 2 runs (257 atoms): 367 to 394 s each on one H100.", "DD-r²SCAN relaxation and search for lower states of the perfect supercell, in the DFT code (256 atoms): 62 s on one H200.", "DD-r²SCAN relaxation and search for lower states, in the DFT code, 2 runs (257 atoms): 69 to 75 s each on one H100.", "r²SCAN relaxation and search for lower states of the perfect supercell, in the DFT code (256 atoms): 229 s on 16 vCPUs (AMD EPYC).", "r²SCAN relaxation and search for lower states, in the DFT code, 2 runs (257 atoms): 293 to 419 s each on 16 vCPUs (AMD EPYC 9755, Intel Xeon)."]}